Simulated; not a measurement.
{"formula": "Ta12O29(PO4)", "space_group": "C2", "property": "orbital make-up of the electronic states", "method": {"name": "r²SCAN, with Löwdin's projections of the states", "program": "our DFT code", "known_error": "In our tests on 61 crystals, our DFT code and VASP agreed within 0.05 eV on a centre and 1 point on a share nine times in ten, but another choice of orbitals often changes a share by 10 to 60% of itself, and typically moves a centre by 0.1 eV, or by 0.3 for an early metal's d and 0.7 for a metal's p."}, "notes": ["Our DFT code projects the states on free atoms' orbitals, made orthogonal by Löwdin's method, and our own script averages over energy, so counts and shares are approximate.", "A shell's centre is the mean energy of the middle 80% of its filled states, over all its element's atoms, and its marks are the means around their 10% and 90% points. Its count includes its share of the bonds, so a formally empty shell has one too.", "What a shell has below the lowest energy that is counted, as in the 2s bands of N, O and F, is left out, so its count can be short.", "Energies are from the Fermi level, and states are counted down to −12 eV. A shell may have gaps between its marks, so its centre is a mean and needn't be a level. Weight in a distant band can pull a mark far out, and the centre too.", "Densities of states are of both spins, and are converged to about 5%, except beside narrow peaks and in dips. Those at the Fermi level are averaged over about 0.1 eV, so beside a steep edge they take in its tail.", "The rest of the states lies in shells that aren't named, such as most elements' outer s, or in no orbital, as between the atoms. Most metals' empty p shells aren't projected on, so their neighbours' counts and shares take in part of that weight.", "These states are calculated without spin–orbit coupling, which would split Ta 5d.", "The remaining notes are on the crystal's structure and ground state.", "Without a U, r²SCAN can turn an insulating oxide or halide with moments into a metal.", "r²SCAN can give a metal moments that are too large, or that the real one lacks, and can choose the wrong order."], "caution": "The crystal's structure or ground state is in some doubt; see the notes after the results.", "values": {"filled_shells": {"Ta 5d": {"electrons_per_atom": 2.3, "centre_eV": -3.82, "lower_mark_eV": -5.6, "upper_mark_eV": -1.8}, "P 3p": {"electrons_per_atom": 1.0, "centre_eV": -5.31, "lower_mark_eV": -6.2, "upper_mark_eV": -2.3}, "O 2p": {"electrons_per_atom": 4.9, "centre_eV": -2.57, "lower_mark_eV": -5.2, "upper_mark_eV": -0.6}}, "states_at_the_fermi_level_per_eV_per_atom": null, "mean_states_per_eV_per_atom_in_ranges_from_the_fermi_level": {"−1.5 to 0 eV": 0.76, "−0.3 to 0 eV": 0.43, "0 to 0.3 eV": 0.048, "0 to 1.5 eV": 0.014}, "shares_at_the_fermi_level_percent": {"O 2p": 99, "the rest": 1}, "states_at_the_fermi_level_per_eV_per_atom_of_its_element": null}, "structure": {"cell": {"a": 22.115, "b": 3.844, "c": 17.607, "beta": 123.43}, "sites": [["Ta", "4c", 0.0415, 0.0031, 0.2907], ["Ta", "4c", 0.0842, 0.0078, 0.6241], ["Ta", "4c", 0.1251, 0.0144, 0.9572], ["Ta", "4c", 0.1246, 0.5087, 0.2177], ["Ta", "4c", 0.2088, 1, 0.5367], ["Ta", "4c", 0.2497, 0.0196, 0.8698], ["P", "2a", 0, 0.2626, 0], ["O", "2b", 0, 0.0089, 0.5], ["O", "4c", 0.022, 0.0056, 0.6729], ["O", "4c", 0.0331, 0.4789, 0.0876], ["O", "4c", 0.046, 0.0052, 0.842], ["O", "4c", 0.052, 0.5027, 0.2699], ["O", "4c", 0.0618, 0.044, 0.0082], ["O", "4c", 0.0833, 0.5078, 0.6223], ["O", "4c", 0.1045, 1.0007, 0.2255], ["O", "4c", 0.1262, 0.999, 0.408], ["O", "4c", 0.1468, 0.5226, 0.992], ["O", "4c", 0.1497, 0.0048, 0.5793], ["O", "4c", 0.1718, 0.0126, 0.7516], ["O", "4c", 0.1819, 0.5199, 0.1731], ["O", "4c", 0.1934, 0.0289, 0.9214], ["O", "4c", 0.2029, 0.4933, 0.342], ["O", "4c", 0.2235, 0.4988, 0.5221], ["O", "4c", 0.2247, 0.0211, 0.1007]], "relaxed_in": "r²SCAN", "starting_structure": "a guess, made by putting other elements into another crystal's structure, and relaxing or resizing it with learned potentials"}, "ground_state": {"method": "r²SCAN", "program": "our DFT code", "energy_above_hull_meV_per_atom": 25, "magnetic_order": "ferromagnetic", "kind_of_order_is_decided_in_this_method": false}, "notes_on_the_results": {"notes": ["No value is given for the states at the Fermi level, since the states vary too steeply with energy there for an average to describe them.", "Within 1.5 eV of the Fermi level the density of states, per eV and atom and averaged over about 0.1 eV, is highest (1.05) at −0.70 eV. Within 1.5 eV of the Fermi level it is lowest (0.000) at the upper end of that range.", "The remaining notes are on the crystal's structure and ground state.", "The magnetic order is undecided, since the lowest states are too close to rank with confidence.", "The ground state's Fermi level lies about 0.4 eV below a gap of about 2.8 eV, with 1 hole between them for every 46 atoms. A functional without exact exchange, or a high symmetry, can spread out a carrier that the real crystal traps."]}, "run_times": {"this_property": ["Our DFT code, r²SCAN single point with density of states (46 atoms, 10×10×10 k-mesh, 18×18×18 k-mesh for the density of states, spin-polarised): 3.0 h on 32 vCPUs (AMD EPYC)."]}}